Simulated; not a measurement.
{"property": "local vibrational modes of a defect", "host": "bixbyite Y₂O₃", "formula": "Y2O3", "defect": "Ca on a site of Y paired with N on a site of O", "symbol": "Ca_Y–N_O", "charge": "+2", "space_group_of_the_host": "Ia-3", "series": ["Local modes of N on a site of O paired with another defect, in bixbyite Y₂O₃", "Local modes of Ca_Y–N_O in bixbyite Y₂O₃, by charge", "Local modes of Ca_Y–N_O(+2) across hosts"], "method": "Every value is calculated by DFT, and not measured, in the plane-wave PAW program VASP 6.6.1, and is in the meta-GGA r²SCAN unless it's under another method's name. The cell has 80 sites, on the lattice of r²SCAN in our DFT code, with one mean-value k-point, a cutoff of 500 eV and the PAW files Ca_sv_GW, N_GW_new, O_GW_new and Y_sv. Its charge has a uniform background, and its forces no correction for that. Each run began with a rough one in PBEsol, from neutral atoms, whose mismatch in charge can set off a BRMIX warning there. The form and spin that it starts from were the lowest at this charge in HSE06, in a search of many sites, shapes and spins in our DFT code, on an earlier build, in which this charge is stable for some Fermi levels. That leaves out states whose carrier spreads into the host's bands. Such a search misses a lower form in about 4% of cases. r²SCAN relaxed that start, and moved the light atom (N#1) by ±0.02 Å along three axes. The other force constants began as the perfect supercell's in r²SCAN, with guessed springs for new bonds. Those that a local mode needs were then calculated, by further moves along it, until at least 95% of it lay along calculated moves. That analysis is by our own code. To compare methods, the screened hybrid HSE06 and the GGAs PBEsol and RPBE were each set to relax the defect in that cell, and to move it there along the highest of those modes, up to three (only the highest of a degenerate set), allowing for a small change in their shape. All keep that one lattice. Each method's own would change its values. There is no dispersion term, spin–orbit coupling, temperature or zero-point expansion of the lattice.", "lab_check": "For modes of heavier atoms, r²SCAN passed a check against 45 measured lines in semiconductors, with none in an oxide. It found no mode for one. Its harmonic values of the rest were 2.0% off on average and 9% at worst, and its changes between defects in one host were 8% off, with the right sign in 269 of the 270 that were over 3%. HSE06 was about 2% off, and PBEsol and RPBE 3 to 4% too low. Over both H and heavier atoms, 45 isotope shifts were 4.6% off. Most of the measured lines were read in abstracts, reviews and tables, and no mode in a gap of the host's bands was among them.", "known_error": "In 95 defects in oxides, nitrides and other crystals with wide gaps, a cell of about twice this size changed local modes by 0.5% on average and 2.6% at most, but for one that relaxed otherwise. A 2×2×2 k-mesh changed those of about 120 defects by 0.2% on average and 3% at most. Harder PAW files at 950 eV changed 115 defects' modes by 0.5% on average and 7% at most. Moving every atom changed three defects' by at most 0.2%. A mode near a band's edge can count as local in one cell and not in another, and one can be missed if it's weakly localised, above all in a gap, or if it lies mostly on a displaced neighbour. Under 1,000 cm⁻¹ HSE06's values, which come from its forces, are now and then rough. ", "definitions": "A local mode here lies outside the perfect crystal's phonon bands (over 1% above their top, or in a gap and 2.5% clear of them), and has at least 30% of its kinetic energy on the light atoms and their neighbours. The defect's other atoms may have modes of their own, which are given apart, and only where they were calculated and lie over 2% above the bands. The point group is that of the atoms within about 3 Å of the defect, to 0.05 Å. Modes that it makes degenerate are given as one, at their mean, since the cell's shape and its k-points can split them, and can lower the point group too. Wavenumbers are harmonic unless they're called anharmonic, and are for each element's commonest isotope. Whether a mode shows in infrared absorption or Raman scattering isn't calculated. A light atom's force constants and own wavenumbers are with every other atom held, along its three principal axes, and aren't lines of a spectrum. Its quartiles are those of the wavenumbers among which its kinetic energy along that axis is shared once all atoms move. Inside the host's bands these are rough, since they rest mostly on the perfect crystal's force constants, and are no sharp lines. A small v is a vacancy.", "notes": ["In the run with a net spin of 0 μB the energy stopped changing before the density was self-consistent, so that energy is rough."], "structure_in_r²SCAN": {"shape": "One N lies between the sites, with 1 O at 1.27 Å, 1 Ca at 2.44 Å and 2 Y at 2.66 to 2.70 Å. One Ca lies 0.37 Å from a 6-fold site of Y, with 5 O at 2.22 to 2.38 Å and 1 N at 2.44 Å. A 4-fold site of O is empty, 1.13 Å from the N and 2.53 Å from the Ca. Those two atoms are 2.44 Å apart. Of the host's other atoms, these have drawn apart: Y–O from 2.33 to 3.32 Å.", "point_group": "C1", "atoms_Å": {"N#1": "0.000 0.000 0.000", "O#2": "-0.127 0.839 -0.939", "Ca#3": "-2.388 0.334 -0.387", "Y#4": "1.091 0.401 2.393", "Y#5": "1.108 -2.460 -0.134"}, "largest_force_left_eV/Å": 0.004}, "electrons_in_r²SCAN": {"net_spin_μB": 2, "moments_in_the_atoms'_spheres_μB": {"N#1": 0.96, "O#2": 0.45}, "least_gap_within_one_spin_at_the_k_point_eV": 2.01, "energies_of_other_net_spins_above_it_unrelaxed_eV": {"0 μB, with every electron paired (opposed spins weren't tried, and may lie lower)": 1.27, "4 μB": 4.82}}, "top_of_the_host's_phonon_bands_in_r²SCAN": "619 cm⁻¹, from the force constants of a perfect cell of 160 sites. Those lack the long-range field of the longest longitudinal optical waves, which may lie higher, or in a gap. Without that field a gap among the optical bands can also close, and a mode in it then isn't listed.", "local_modes": [{"r²SCAN_wavenumber_cm⁻¹": 1399, "degeneracy": 1, "lies": "126% above the host's phonon bands", "motion": "It mainly stretches O#2–N#1.", "shares_of_its_kinetic_energy": {"N#1": 0.54, "O#2": 0.46}, "moves_for_a_longest_of_1": {"N#1": "0.10 -0.66 0.74", "O#2": "-0.07 0.57 -0.64"}, "changes_of_bonds_with_those_moves": {"N#1–O#2": 1.86, "N#1–Ca#3": 0.31, "N#1–Y#4": -0.61, "N#1–Y#5": -0.61}, "direction_of_N#1's_move": "6° from a ⟨110⟩ direction", "isotopes_in_r²SCAN": [{"change": "¹⁵N in place of ¹⁴N at N#1", "wavenumber_cm⁻¹": 1374, "shift_cm⁻¹": -25.5}, {"change": "¹⁸O in place of ¹⁶O at O#2", "wavenumber_cm⁻¹": 1363, "shift_cm⁻¹": -35.9}], "by_method_cm⁻¹": {"r²SCAN": 1399, "HSE06": 1508, "PBEsol": 1382, "RPBE": 1352}, "methods'_range_as_%_of_their_mean": 11.1}], "light_atoms_in_r²SCAN": [{"atom": "N#1", "neighbours_Å": {"O#2": 1.266, "Ca#3": 2.442, "Y#4": 2.661, "Y#5": 2.702}, "principal_axes": [{"axis": "-0.11 0.66 -0.74", "force_constant_eV/Å²": 55.5, "own_wavenumber_cm⁻¹": 1038, "quartiles_cm⁻¹": [130, 1400, 1400]}, {"axis": "0.99 0.07 -0.08", "force_constant_eV/Å²": 5.05, "own_wavenumber_cm⁻¹": 313, "quartiles_cm⁻¹": [250, 320, 350]}, {"axis": "0.00 0.75 0.66", "force_constant_eV/Å²": 1.95, "own_wavenumber_cm⁻¹": 195, "quartiles_cm⁻¹": [180, 190, 190]}]}], "bonds_by_method_Å": {"N#1–O#2": {"r²SCAN": 1.266, "HSE06": 1.25, "PBEsol": 1.267, "RPBE": 1.276}}, "host_crystal": {"primitive_cell_Å": ["5.3045 5.3045 5.3045", "5.3045 -5.3045 -5.3045", "-5.3045 5.3045 -5.3045"], "supercell_matrices": {"80 sites": [[1, 0, 1], [0, 1, 1], [-1, -1, 0]]}}, "run_times": ["r²SCAN relaxation, force constants and local modes, in VASP, in the small cell (80 atoms): 4,285 s on 16 vCPUs (AMD EPYC).", "HSE06 relaxation and displacements, in VASP, in the small cell (80 atoms): 5,425 s on 32 vCPUs (Intel Xeon).", "PBEsol relaxation and displacements, in VASP, in the small cell (80 atoms): 1,307 s on 16 vCPUs (AMD EPYC).", "RPBE relaxation and displacements, in VASP, in the small cell (80 atoms): 1,103 s on 16 vCPUs (AMD EPYC).", "r²SCAN single point at another spin, in VASP, in the small cell, 2 runs (80 atoms): 253 to 297 s each on 16 vCPUs (AMD EPYC)."]}